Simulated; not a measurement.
{"series": "Core-level shifts of the host's atoms around a guest on a site of O next to S on a site of O in β-Ga₂O₃", "what_changes": "the guest and the charge, and with them at times the shape or the kind of site", "about": "These values are gathered from the members' own records, and the series may have further members that aren't given here. A pair of members is compared in the methods that have both. The methods disagree on it if two put it in opposite orders, each by more than any stated margin, and it's otherwise too close to tell if one is within that margin. Signs are counted likewise. A percentage is null where the mean size is within the margin. Agreement between methods doesn't show that they're right.", "quantities": [{"quantity": "the Ga 2p shift of the defect's own Ga, or else of the one whose bonds it changes most, or if our count of bonds finds none, of the one within 5.5 Å that has the largest initial-state shift, against its own site in the perfect crystal (or, if it's on none, the mean of the sites), in eV", "methods_and_checks": ["Each is a ΔSCF shift in VASP, with a whole core hole, on r²SCAN's structure in a cell of 170 sites, and is positive for a higher binding energy. A small v is a vacancy. This method missed its lab check: r²SCAN's shifts of hosts' atoms were a mean 56% off those measured for the same bonds at surfaces, at interfaces and in films, mostly too large at charged defects and too small at neutral ones, and its shifts of guests were 89% off. That of Si–H in silicon had the wrong sign, and no metal's line was checked."], "members": [{"member": "C_O–S_O(0)", "note": "The Ga is on or near a site of its own, 2.0 Å from the nearest part of the defect, and has 5 O at 1.95 to 2.26 Å and 1 C at 1.98 Å. The site of O that holds C is of kind 2 of 3, which has 3 Ga at 1.84 to 1.94 Å in the perfect crystal. The site of O that holds S is of kind 2 of 3, which has 3 Ga at 1.84 to 1.94 Å in the perfect crystal. Another Ga's initial-state shift in r²SCAN is the other way, +0.41 eV against this one's -0.08.", "r²SCAN": -0.35, "HSE06": -0.39, "PBEsol": -0.34}, {"member": "Cl_O–S_O(+1)", "note": "The Ga is on or near a site of its own, 2.3 Å from the nearest part of the defect, and has 4 O at 1.90 to 2.07 Å, 1 S at 2.29 Å and 1 Cl at 2.47 Å. The site of O that holds S is of kind 3 of 3, which has 3 Ga at 1.84 to 1.94 Å in the perfect crystal. The site of O that holds Cl is of kind 3 of 3, which has 3 Ga at 1.84 to 1.94 Å in the perfect crystal.", "r²SCAN": 0.7, "HSE06": 0.71, "PBEsol": 0.66}, {"member": "F_O–S_O(+1)", "note": "The Ga is on or near a site of its own, 1.9 Å from the nearest part of the defect, and has 3 O at 1.81 to 1.83 Å and 1 F at 1.95 Å. The site of O that holds S is of kind 3 of 3, which has 3 Ga at 1.84 to 1.94 Å in the perfect crystal. The site of O that holds F is of kind 3 of 3, which has 3 Ga at 1.84 to 1.94 Å in the perfect crystal.", "r²SCAN": 0.95, "HSE06": 0.97, "PBEsol": 0.86}, {"member": "N_O–S_O(+1)", "note": "The Ga is on or near a site of its own, 2.3 Å from the nearest part of the defect, and has 5 O at 1.88 to 2.19 Å and 1 S at 2.31 Å. The site of O that holds N is of kind 2 of 3, which has 3 Ga at 1.84 to 1.94 Å in the perfect crystal. The site of O that holds S is of kind 2 of 3, which has 3 Ga at 1.84 to 1.94 Å in the perfect crystal.", "r²SCAN": 0.53, "HSE06": 0.54, "PBEsol": 0.52}, {"member": "N_O–S_O(-1)", "note": "The Ga is on or near a site of its own, 2.0 Å from the nearest part of the defect, and has 4 O at 1.96 to 2.08 Å, 1 N at 1.99 Å and 1 S at 2.31 Å. The site of O that holds N is of kind 1 of 3, which has 4 Ga at 1.87 to 2.07 Å in the perfect crystal. The site of O that holds S is of kind 3 of 3, which has 3 Ga at 1.84 to 1.94 Å in the perfect crystal.", "r²SCAN": -0.82, "HSE06": -0.85, "PBEsol": -0.78}, {"member": "S_O–S_O(+2)", "note": "The Ga is on or near a site of its own, 2.3 Å from the nearest part of the defect, and has 3 O at 1.80 to 1.83 Å and 1 S at 2.27 Å. The site of O that holds S is of kind 3 of 3, which has 3 Ga at 1.84 to 1.94 Å in the perfect crystal. The site of O that holds S is of kind 3 of 3, which has 3 Ga at 1.84 to 1.94 Å in the perfect crystal.", "r²SCAN": 0.97, "HSE06": 0.98, "PBEsol": 0.9}], "agreement": {"margin": 0.1, "all methods": {"on_each_member's_sign": {"agree": 6, "disagree": 0}, "on_each_pair's_order": {"agree": 14, "disagree": 0, "too_close_to_tell": 1}}, "HSE06 against r²SCAN": {"on_each_member's_sign": {"agree": 6, "disagree": 0}, "on_each_pair's_order": {"agree": 14, "disagree": 0, "too_close_to_tell": 1}, "mean_difference": -0.00333, "mean_absolute_difference_as_percent_of_the_mean_size": 2.8, "mean_absolute_difference_in_changes_between_members_as_percent_of_their_mean_size": 3.2}, "PBEsol against r²SCAN": {"on_each_member's_sign": {"agree": 6, "disagree": 0}, "on_each_pair's_order": {"agree": 14, "disagree": 0, "too_close_to_tell": 1}, "mean_difference": -0.0267, "mean_absolute_difference_as_percent_of_the_mean_size": 6.0, "mean_absolute_difference_in_changes_between_members_as_percent_of_their_mean_size": 7.1}}}, {"quantity": "the O 1s shift of any O that is bonded to H, or else of the defect's own O, or else of the one whose bonds it changes most, or if our count of bonds finds none, of the one within 5.5 Å that has the largest initial-state shift, against its own site in the perfect crystal (or, if it's on none, the mean of the sites), in eV", "methods_and_checks": ["Each is a ΔSCF shift in VASP, with a whole core hole, on r²SCAN's structure in a cell of 170 sites, and is positive for a higher binding energy. A small v is a vacancy. This method missed its lab check: r²SCAN's shifts of hosts' atoms were a mean 56% off those measured for the same bonds at surfaces, at interfaces and in films, mostly too large at charged defects and too small at neutral ones, and its shifts of guests were 89% off. That of Si–H in silicon had the wrong sign, and no metal's line was checked."], "members": [{"member": "N_O–S_O(+3)", "note": "The O is on or near a site of its own, 1.7 Å from the nearest part of the defect, and has 1 S at 1.66 Å and 2 Ga at 1.93 to 2.26 Å. The empty site of O is of kind 3 of 3, which has 3 Ga at 1.84 to 1.94 Å in the perfect crystal. The site of O that holds N is of kind 3 of 3, which has 3 Ga at 1.84 to 1.94 Å in the perfect crystal.", "r²SCAN": 2.56, "HSE06": 2.63, "PBEsol": 2.41}, {"member": "S_O–S_O(+2)", "note": "The O is on or near a site of its own, 3.0 Å from the nearest part of the defect, and has 4 Ga at 1.90 to 2.09 Å. It was chosen for its initial-state shift. The site of O that holds S is of kind 3 of 3, which has 3 Ga at 1.84 to 1.94 Å in the perfect crystal. The site of O that holds S is of kind 3 of 3, which has 3 Ga at 1.84 to 1.94 Å in the perfect crystal.", "r²SCAN": 0.78, "HSE06": 0.8, "PBEsol": 0.76}], "agreement": {"margin": 0.1, "all methods": {"on_each_member's_sign": {"agree": 2, "disagree": 0}, "on_each_pair's_order": {"agree": 1, "disagree": 0}}, "HSE06 against r²SCAN": {"on_each_member's_sign": {"agree": 2, "disagree": 0}, "on_each_pair's_order": {"agree": 1, "disagree": 0}, "mean_difference": 0.045, "mean_absolute_difference_as_percent_of_the_mean_size": 2.7, "mean_absolute_difference_in_changes_between_members_as_percent_of_their_mean_size": 2.8}, "PBEsol against r²SCAN": {"on_each_member's_sign": {"agree": 2, "disagree": 0}, "on_each_pair's_order": {"agree": 1, "disagree": 0}, "mean_difference": -0.085, "mean_absolute_difference_as_percent_of_the_mean_size": 5.1, "mean_absolute_difference_in_changes_between_members_as_percent_of_their_mean_size": 7.3}}}]}